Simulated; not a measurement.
{"formula": "Gd2TcGa6", "space_group": "Fm-3m", "property": "magnetic ground state among collinear orders", "method": {"name": "r²SCAN", "program": "dft", "known_error": "On compounds whose moments are Gd's in our tests, it told rightly whether a magnet has a net moment or is an antiferromagnet in 74 of 88, and gave a net moment to 14 of the 68 antiferromagnets. Its competing phases and elements may have used any of our builds. Put on one zero, their energies agreed within 0.13 meV per atom in nine of ten, but about one magnetic run in fifty ended in another state."}, "notes": ["The moments are spins alone, and a site's is that within a sphere whose radius is about 0.4 of its atom's shortest bond.", "The polarisation is averaged over about 0.1 eV.", "r²SCAN can give a metal moments that are too large, or that the real one lacks, and can choose the wrong order."], "caution": "Some of these results are doubtful; see the notes after them.", "values": {"magnetic_order": "ferrimagnetic", "kind_of_order_is_decided_in_this_method": false, "net_moment_μB_per_formula_unit": 1.41, "magnetisation_T": 0.097, "site_moments_μB": {"Gd": [7.1, -7.07], "Tc": 1.03}, "spin_polarisation_at_fermi_level_percent": 19, "list_of_orders": [{"order": "the ground state's order (spins opposed in none of the Tc–Tc pairs at 6.21 Å, all of the Gd–Gd pairs at 4.39 Å and half of the Gd–Tc pairs at 3.81 Å)", "energy_meV_per_magnetic_atom": -2.0}, {"order": "parallel spins", "energy_meV_per_magnetic_atom": 0}, {"order": "Gd opposed to Tc (spins opposed in none of the Tc–Tc pairs at 6.21 Å, none of the Gd–Gd pairs at 4.39 Å and all of the Gd–Tc pairs at 3.81 Å)", "energy_meV_per_magnetic_atom": 4.8}]}, "structure": {"cell": {"a": 8.789}, "sites": [["Gd", "8c", 0.25, 0.25, 0.25], ["Tc", "4a", 0, 0, 0], ["Ga", "24e", 0.2859, 0, 0]], "relaxed_in": "r²SCAN", "starting_structure": "a guess, made by putting other elements into another crystal's structure, and relaxing or resizing it with learned potentials"}, "ground_state": {"method": "r²SCAN", "program": "dft", "energy_above_hull_meV_per_atom": 17}, "notes_on_the_results": {"notes": ["By their coarse meshes of k-points, the list's energies can be several meV off.", "The magnetic order is undecided, since the lowest states are too close to rank with confidence. One of them has a net moment of 15.5 μB per formula unit, and the values are for another. Gd spins are opposed in all of the Gd–Gd pairs at 4.39 Å and in none at 6.21 Å.", "This is the lowest state found from eight collinear starts. The list's distances and energies, per Gd or Tc atom, are from rougher runs with fewer k-points, on the structure relaxed from parallel spins. With the two compared states relaxed and with the full k-points, this state lies 3.2 meV per Gd or Tc atom below parallel spins. The list leaves out further states, from +10.1 up."]}}